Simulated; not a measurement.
{"formula": "FrMnAs", "space_group": "P4/nmm", "property": "orbital make-up of the electronic states", "method": {"name": "r²SCAN+rVV10, with Löwdin's projections of the states", "program": "our DFT code", "known_error": "In our tests on 61 crystals, our DFT code and VASP agreed within 0.05 eV on a centre and 1 point on a share nine times in ten, but another choice of orbitals often changes a share by 10 to 60% of itself, and typically moves a centre by 0.1 eV, or by 0.3 for an early metal's d and 0.7 for a metal's p."}, "notes": ["Our DFT code projects the states on free atoms' orbitals, made orthogonal by Löwdin's method, and our own script averages over energy, so counts and shares are approximate.", "A shell's centre is the mean energy of the middle 80% of its filled states, over all its element's atoms, and its marks are the means around their 10% and 90% points. Its count includes its share of the bonds, so a formally empty shell has one too.", "Energies are from the valence-band top, and states are counted down to −12 eV, or −17 for As 4s and As 4p. A shell may have gaps between its marks, so its centre is a mean and needn't be a level. Weight in a distant band can pull a mark far out, and the centre too.", "The shares of the highest filled and the lowest empty state are means over any states that are degenerate with them. Those within 0.3 eV can differ, since a flatter band nearby can outweigh that state.", "The values leave out spin–orbit coupling.", "The remaining notes are on the crystal's structure and ground state.", "Nearly all the compounds of Fr from which the hull is built are copies of like elements' compounds, so a missing competing phase is likelier than usual.", "Without a U, the gap in r²SCAN+rVV10 of a compound with moments on an open d shell can be several times too narrow.", "r²SCAN+rVV10 can choose the wrong magnetic order, or give one to a crystal that really has none."], "caution": "Some of these results are doubtful; see the notes after them.", "structure": {"origin_choice": 2, "cell": {"a": 4.384, "c": 9.297}, "sites": [["Fr", "2c", 0.25, 0.25, 0.3459], ["Mn", "2a", 0.75, 0.25, 0], ["As", "2c", 0.25, 0.25, 0.8506]], "relaxed_in": "r²SCAN+rVV10", "starting_structure": "a guess, made by putting other elements into another crystal's structure, with its cell estimated from like compounds, by learned potentials and a fit to DFT's volumes"}, "values": {"filled_shells": {"Mn 3d": {"electrons_per_atom": 5.5, "centre_eV": -2.91, "lower_mark_eV": -3.9, "upper_mark_eV": -1.0}, "As 4s": {"electrons_per_atom": 1.7, "centre_eV": -10.41, "lower_mark_eV": -11.2, "upper_mark_eV": -6.8}, "As 4p": {"electrons_per_atom": 4.6, "centre_eV": -2.17, "lower_mark_eV": -4.2, "upper_mark_eV": -0.5}}, "shares_within_0.3_eV_of_the_valence_band_top_percent": {"As 4p": 58, "Mn 3d": 32, "the rest": 10}, "shares_within_0.3_eV_of_the_conduction_band_bottom_percent": {"Mn 3d": 20, "As 4s": 11, "As 4p": 4, "the rest": 65}, "shares_of_the_highest_filled_state_percent": {"As 4p": 56, "Mn 3d": 39, "the rest": 5}, "shares_of_the_lowest_empty_state_percent": {"As 4s": 22, "Mn 3d": 2, "the rest": 75}}, "ground_state": {"method": "r²SCAN+rVV10", "program": "our DFT code", "energy_above_hull_meV_per_atom": 0, "magnetic_order": "antiferromagnetic"}, "notes_on_the_results": {"notes": ["The rest of the states lies in shells that aren't named, such as most elements' outer s, or in no orbital, as between the atoms. At the conduction-band bottom it is so large that the named shells are a poor description. Most metals' empty p shells aren't projected on, so their neighbours' counts and shares take in part of that weight."]}, "run_times": {"this_property": ["Our DFT code, r²SCAN+rVV10 single point with density of states (12 atoms, 147 k-points, 507-point k-mesh for the density of states, spin-polarised): 46 s on 16 vCPUs (Intel Xeon)."]}}